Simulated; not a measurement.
{"series": "Pairs of Ge on a site of C with a defect between the sites in diamond, at the charge +1", "what_changes": "the partner", "about": "These values are gathered from the members' own records, and the series may have further members that aren't given here. A pair of members is compared in the methods that have both. The methods disagree on it if two put it in opposite orders, each by more than any stated margin, and it's otherwise too close to tell if one is within that margin. Signs are counted likewise. A percentage is null where the mean size is within the margin. Agreement between methods doesn't show that they're right.", "quantities": [{"quantity": "the relaxation volume with the Fermi level tied to the conduction band's edge, in Å³", "methods_and_checks": ["Plane-wave PAW DFT, from supercells' stresses, with each method on its own lattice. Against measurements, and as a share of their mean size, HSE06 missed the volumes of 12 dopants in Si, Ge, GaAs and diamond by 20% on average, the pressure shifts of 16 levels in Si, Ge, GaAs and InP by 19%, and the traceless dipoles of 6 defects in Si and diamond by 26%, with every clear sign right. Most of those levels' shifts are largely the band's own. No other host was checked, and so no oxide or nitride."], "members": [{"member": "an interstitial C", "HSE06": 21.8, "DD-r²SCAN": 22.0, "r²SCAN": 22.3}, {"member": "an interstitial H", "HSE06": 15.6, "DD-r²SCAN": 15.8, "r²SCAN": 16.3}], "agreement": {"margin": 0.7, "all methods": {"on_each_member's_sign": {"agree": 2, "disagree": 0}, "on_each_pair's_order": {"agree": 1, "disagree": 0}}, "DD-r²SCAN against HSE06": {"on_each_member's_sign": {"agree": 2, "disagree": 0}, "on_each_pair's_order": {"agree": 1, "disagree": 0}, "mean_difference": 0.2, "mean_absolute_difference_as_percent_of_the_mean_size": 1.1, "mean_absolute_difference_in_changes_between_members_as_percent_of_their_mean_size": 0.0}, "r²SCAN against HSE06": {"on_each_member's_sign": {"agree": 2, "disagree": 0}, "on_each_pair's_order": {"agree": 1, "disagree": 0}, "mean_difference": 0.6, "mean_absolute_difference_as_percent_of_the_mean_size": 3.2, "mean_absolute_difference_in_changes_between_members_as_percent_of_their_mean_size": 3.2}}}]}